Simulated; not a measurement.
{"material": "F-43m LuNiSb(110) on Fd-3m Si(110)", "family": "junctions of semiconductors and insulators", "design": {"substrate": "Si", "film": "LuNiSb", "fit": 1}, "method": "One abrupt interface between two stoichiometric slabs in vacuum, at 0 K, with the film strained to the substrate. Indices are on the axes of each space group's standard setting. Each crystal was relaxed beforehand in r²SCAN+rVV10 in VASP. The learned potential PET-MAD ranked its faces and endings, and with D3 chose the arrangement, and but for magnetic metals and some other magnets set the film's thinning and inner displacements and each slab's far face, which DFT holds as they are. r²SCAN+rVV10 in our DFT code (PAW, 480 eV, dipole correction) relaxed up to 6 Å on each side of the interface, and the same atoms of each slab alone, for up to three pairs of endings. The values are those of the pair with the highest work of separation less the cost of its two cuts, which is the potential's less what the bare slabs gain in DFT. Band edges are those of the unstrained bulk crystals in HSE06, plus any spin–orbit shift from r²SCAN in VASP, lined up by the atoms' potentials in each slab's middle, and followed to the interface along any field there.", "check_against_measurements": {"summary": "The valence offsets were compared with published measurements on 103 pairs, whatever face was measured, and the conduction offsets on 40, many of them derived from measured gaps. They were 0.91 and 0.93 eV off (root mean square). Half of the valence offsets were within 0.38 eV, but 19 missed by over 1 eV, and the worst by 3.9 eV. Sorted afterwards, those with a face that is said to be made neutral by a partly filled plane, or with a warning of a field, did no better than predicting no change, and those with a gap of over 6 eV were about 1.2 eV off. The work and the dipole are unchecked. About a fifth of the library was added after this comparison: most of its magnets, ordered alloys and semimetals, every crystal of over 24 atoms, and those with Pr, Nd or a noble gas.", "properties": {"valence offset": {"bar": "missed, with a mean error in a change of 0.92 eV, against a bar of 0.35 and 1.76 for predicting no change", "least_change_taken_as_resolved": "0.95 eV"}, "conduction offset": {"bar": "missed, with a mean error in a change of 0.70 eV, against a bar of 0.35 and 1.42 for predicting no change", "least_change_taken_as_resolved": "0.95 eV"}}}, "known_limit": "Where our DFT code holds a lanthanide's 4f shell in the core, it uses pslibrary's PAW files with an added f projector. That projector was set by agreement with VASP, so a repeat in VASP isn't wholly independent. Our DFT code often warns that a k-mesh, which is shifted off Γ, lacks the crystal's symmetry. For 107 bulk crystals with that warning, the HSE06 gaps were within 0.1 eV of VASP's. Its effect on the slabs is untested.", "warnings": ["The 4f electrons of Lu are held in the core, as for a trivalent atom, by pslibrary's PAW files with an added f projector that was set by agreement with VASP.", "Nothing tests how far the two crystals would react in time, or whether this interface could be grown. Other faces, endings or oxygen contents can give very different values."], "caution": "Some of these results are doubtful; see the notes after them.", "substrate": {"formula": "Si", "space_group": "Fd-3m", "lattice_lengths_A": [5.431, 5.431, 5.431], "face": "(110)", "cells_in_the_ending": 1, "outer_planes_before_relaxing": "Si₂, Si₂ at 1.9 Å", "hse06_gap_eV": 1.12, "r2scan_rvv10_gap_without_spin_orbit_coupling_eV": 0.72, "spin_orbit_coupling_included": false, "bare_ionisation_energy_eV": 5.53, "bare_electron_affinity_eV": 4.41}, "film": {"formula": "LuNiSb", "space_group": "F-43m", "lattice_lengths_A": [6.199, 6.199, 6.199], "face": "(110)", "cells_in_the_ending": 1, "outer_planes_before_relaxing": "LuNiSb, LuNiSb at 2.2 Å", "on_the_relaxed_bare_face": "each element's outermost atom lies at a depth of 0.0 Å for Sb, 0.1 Å for Lu and 0.3 Å for Ni", "note": "The lattice lengths are the unstrained crystal's, and the bare levels the strained film's.", "hse06_gap_eV": 0.34, "r2scan_rvv10_gap_without_spin_orbit_coupling_eV": 0.32, "spin_orbit_coupling_included": true, "bare_ionisation_energy_eV": 3.85, "bare_electron_affinity_eV": 3.51}, "fit": "3 cells of LuNiSb(110) on 4 of Si(110), with [1-1-2] along [1-10], in 83.4 Å² and 203 atoms; the film is strained by +1.2% and +1.2% in the plane and −0.8% along its normal", "values": {"valence_offset_eV": 0.48, "conduction_offset_eV": -0.29, "work_of_separation_J_per_m2": 2.21, "shortest_distance_across_A": 2.27, "interface_dipole_eV": -1.19, "alignment": "straddling (type I), with the lower conduction edge in LuNiSb and the higher valence edge in LuNiSb"}, "standard_errors": {}, "definitions": {"valence_offset_eV": "The film's valence edge less the substrate's.", "conduction_offset_eV": "The film's conduction edge less the substrate's.", "work_of_separation_J_per_m2": "The energy to part the interface into two relaxed slabs, with the film still strained.", "shortest_distance_across_A": "The shortest distance between an atom of the substrate and one of the film.", "interface_dipole_eV": "How far joining raises the film's levels against the substrate's, from where a common vacuum level puts them."}, "search": ["the learned potential PET-MAD, with D3's dispersion, relaxed 32 placings, and has a work of separation of 2.27 J/m² for this one", "Si ends, before relaxing and in one cell of its face, in Si₂, Si₂ at 1.9 Å", "LuNiSb ends, before relaxing and in one cell of its face, in LuNiSb, LuNiSb at 2.2 Å", "the far face of Si, away from the interface, is capped with hydrogen, which the count of atoms includes"], "other_endings": [], "bonding": "shortest distance across 2.27 Å (Ni–Si, the film's atom first); contacts within 1.17 times their covalent radii and 0.7 Å of both atoms' shortest: Ni–Si 6.0 per nm² at 2.27–2.55 Å, Sb–Si 3.6 per nm² at 2.64–2.78 Å, Lu–Si 6.0 per nm² at 2.66–3.24 Å", "structure": {"cell_A": [[7.681, 0.0, 0.0], [0.0, 10.862, 0.0], [0.0, 0.0, 60.48]], "symbols": "Si Si Si Si Si Si Si Si Si Si Si Si Si Si Si Si Si Si Si Si Si Si Si Si H H Si Si Si Si Si Si Si Si Si Si Si Si Si Si Si Si Si Si Si Si Si Si Si Si H H Si Si Si Si Si Si Si Si Si Si Si Si Si Si Si Si Si Si Si Si Si Si Si Si H H Si Si Si Si Si Si Si Si Si Si Si Si Si Si Si Si Si Si Si Si Si Si Si Si H H Lu Ni Sb Lu Ni Sb Lu Ni Sb Lu Ni Sb Lu Ni Sb Lu Ni Sb Lu Ni Sb Lu Ni Sb Lu Ni Sb Lu Ni Sb Lu Ni Sb Lu Ni Sb Lu Ni Sb Lu Ni Sb Lu Ni Sb Lu Ni Sb Lu Ni Sb Lu Ni Sb Lu Ni Sb Lu Ni Sb Lu Ni Sb Lu Ni Sb Lu Ni Sb Lu Ni Sb Lu Ni Sb Lu Ni Sb Lu Ni Sb Lu Ni Sb Lu Ni Sb Lu Ni Sb Lu Ni Sb Lu Ni Sb Lu Ni Sb", "substrate_atoms": 104, "positions_from_the_learned_potential_A": [[0.01, 1.35, 8.29], [1.93, 0.02, 8.29], [1.93, 4.08, 10.19], [0.01, 2.72, 10.19], [0.0, 1.36, 12.1], [1.92, 0.0, 12.11], [1.92, 4.07, 14.02], [0.0, 2.72, 14.02], [0.0, 1.36, 15.94], [1.92, 0.0, 15.94], [1.92, 4.07, 17.86], [0.0, 2.72, 17.86], [0.0, 1.36, 19.78], [1.92, 0.0, 19.78], [1.92, 4.07, 21.7], [0.0, 2.72, 21.7], [0.0, 1.36, 23.62], [1.92, 0.0, 23.62], [1.89, 3.94, 25.45], [7.63, 2.63, 25.58], [7.66, 1.36, 27.61], [1.93, 0.09, 27.53], [2.0, 4.56, 29.28], [0.22, 2.8, 29.49], [0.01, 2.22, 7.08], [1.93, 10.01, 7.08], [0.01, 6.79, 8.29], [1.93, 5.45, 8.29], [1.93, 9.51, 10.19], [0.01, 8.15, 10.19], [0.0, 6.79, 12.1], [1.92, 5.44, 12.11], [1.92, 9.5, 14.02], [0.0, 8.15, 14.02], [0.0, 6.79, 15.94], [1.92, 5.43, 15.94], [1.92, 9.5, 17.86], [0.0, 8.15, 17.86], [0.0, 6.79, 19.78], [1.92, 5.43, 19.78], [1.92, 9.5, 21.7], [0.0, 8.15, 21.7], [0.0, 6.79, 23.62], [1.92, 5.43, 23.62], [1.94, 9.57, 25.58], [0.0, 8.23, 25.5], [7.66, 6.8, 27.32], [1.89, 5.45, 27.17], [1.69, 9.32, 29.19], [7.58, 7.83, 29.41], [0.01, 7.65, 7.08], [1.93, 4.58, 7.08], [3.85, 1.35, 8.29], [5.77, 0.02, 8.29], [5.77, 4.08, 10.19], [3.85, 2.72, 10.19], [3.84, 1.36, 12.1], [5.76, 0.0, 12.11], [5.76, 4.07, 14.02], [3.84, 2.72, 14.02], [3.84, 1.36, 15.94], [5.76, 0.0, 15.94], [5.76, 4.07, 17.86], [3.84, 2.72, 17.86], [3.84, 1.36, 19.78], [5.76, 0.0, 19.78], [5.76, 4.07, 21.7], [3.84, 2.72, 21.7], [3.84, 1.36, 23.62], [5.76, 0.0, 23.62], [5.75, 4.02, 25.52], [3.85, 2.65, 25.59], [3.89, 1.41, 27.64], [5.74, 10.76, 27.69], [6.01, 4.2, 29.33], [3.97, 3.03, 29.45], [3.85, 2.22, 7.08], [5.77, 10.01, 7.08], [3.85, 6.79, 8.29], [5.77, 5.45, 8.29], [5.77, 9.51, 10.19], [3.85, 8.15, 10.19], [3.84, 6.79, 12.1], [5.76, 5.44, 12.11], [5.76, 9.5, 14.02], [3.84, 8.15, 14.02], [3.84, 6.79, 15.94], [5.76, 5.43, 15.94], [5.76, 9.5, 17.86], [3.84, 8.15, 17.86], [3.84, 6.79, 19.78], [5.76, 5.43, 19.78], [5.76, 9.5, 21.7], [3.84, 8.15, 21.7], [3.84, 6.79, 23.62], [5.76, 5.43, 23.62], [5.77, 9.59, 25.6], [3.86, 8.23, 25.47], [3.82, 6.71, 27.19], [5.78, 5.45, 27.36], [5.48, 9.17, 29.58], [3.39, 7.71, 29.2], [3.85, 7.65, 7.08], [5.77, 4.58, 7.08], [7.32, 10.79, 53.32], [4.72, 9.91, 53.17], [2.22, 8.96, 53.4], [3.47, 10.8, 51.16], [0.9, 9.9, 51.14], [0.93, 1.73, 51.15], [7.31, 10.8, 48.97], [4.76, 9.88, 48.98], [2.2, 8.98, 48.97], [3.47, 10.8, 46.81], [0.92, 9.89, 46.81], [0.92, 1.74, 46.81], [4.75, 7.18, 44.63], [4.76, 9.89, 44.63], [2.2, 8.98, 44.63], [3.47, 10.8, 42.46], [0.92, 9.89, 42.46], [0.92, 1.74, 42.46], [7.31, 10.8, 40.28], [4.76, 9.89, 40.29], [2.2, 8.98, 40.28], [3.47, 10.8, 38.11], [0.92, 9.89, 38.11], [0.92, 1.74, 38.11], [7.31, 10.78, 35.95], [4.77, 9.88, 35.95], [2.18, 8.96, 35.91], [3.47, 10.84, 33.85], [0.88, 9.89, 33.72], [0.87, 1.69, 33.77], [7.37, 10.76, 31.3], [4.84, 9.95, 31.65], [2.31, 9.09, 31.74], [2.2, 3.55, 53.32], [7.28, 2.67, 53.17], [4.78, 1.72, 53.4], [6.03, 3.56, 51.16], [3.46, 2.66, 51.14], [3.49, 5.35, 51.15], [2.19, 3.56, 48.97], [7.32, 2.64, 48.98], [4.76, 1.74, 48.97], [6.03, 3.56, 46.81], [3.48, 2.65, 46.81], [3.48, 5.36, 46.81], [7.31, 10.8, 44.63], [7.32, 2.65, 44.63], [4.76, 1.74, 44.63], [6.03, 3.56, 42.46], [3.48, 2.65, 42.46], [3.48, 5.36, 42.46], [2.19, 3.56, 40.28], [7.32, 2.65, 40.29], [4.76, 1.74, 40.28], [6.03, 3.56, 38.11], [3.48, 2.65, 38.11], [3.48, 5.36, 38.11], [2.18, 3.55, 35.95], [7.32, 2.64, 35.96], [4.77, 1.74, 35.97], [6.03, 3.55, 33.82], [3.47, 2.64, 33.81], [3.52, 5.34, 33.82], [2.1, 3.59, 31.74], [7.28, 2.55, 31.66], [4.76, 1.7, 31.67], [4.76, 7.17, 53.32], [2.16, 6.29, 53.17], [7.34, 5.34, 53.4], [0.91, 7.18, 51.16], [6.02, 6.28, 51.14], [6.05, 8.97, 51.15], [4.75, 7.18, 48.97], [2.2, 6.26, 48.98], [7.32, 5.36, 48.97], [0.91, 7.18, 46.81], [6.04, 6.27, 46.81], [6.04, 8.98, 46.81], [2.19, 3.56, 44.63], [2.2, 6.27, 44.63], [7.32, 5.36, 44.63], [0.91, 7.18, 42.46], [6.04, 6.27, 42.46], [6.04, 8.98, 42.46], [4.75, 7.18, 40.28], [2.2, 6.27, 40.29], [7.32, 5.36, 40.28], [0.91, 7.18, 38.11], [6.04, 6.27, 38.11], [6.04, 8.98, 38.11], [4.77, 7.19, 35.93], [2.19, 6.28, 35.93], [7.34, 5.39, 35.92], [0.96, 7.13, 33.62], [6.06, 6.3, 33.73], [6.07, 9.01, 33.72], [4.68, 7.17, 31.59], [1.7, 6.54, 30.62], [7.2, 5.33, 31.55]], "relaxed_positions_A": [[0.01, 1.35, 8.29], [1.93, 0.02, 8.29], [1.93, 4.08, 10.19], [0.01, 2.72, 10.19], [0.0, 1.36, 12.1], [1.92, 0.0, 12.11], [1.92, 4.07, 14.02], [0.0, 2.72, 14.02], [0.0, 1.36, 15.94], [1.92, 0.0, 15.94], [1.92, 4.07, 17.86], [0.0, 2.72, 17.86], [0.0, 1.36, 19.78], [1.92, 0.0, 19.78], [1.92, 4.07, 21.7], [0.0, 2.72, 21.7], [0.0, 1.36, 23.62], [1.92, 0.0, 23.62], [1.86, 3.94, 25.46], [7.61, 2.62, 25.59], [7.64, 1.37, 27.63], [1.92, 0.11, 27.54], [1.96, 4.55, 29.31], [0.19, 2.79, 29.55], [0.01, 2.22, 7.08], [1.93, 10.01, 7.08], [0.01, 6.79, 8.29], [1.93, 5.45, 8.29], [1.93, 9.51, 10.19], [0.01, 8.15, 10.19], [0.0, 6.79, 12.1], [1.92, 5.44, 12.11], [1.92, 9.5, 14.02], [0.0, 8.15, 14.02], [0.0, 6.79, 15.94], [1.92, 5.43, 15.94], [1.92, 9.5, 17.86], [0.0, 8.15, 17.86], [0.0, 6.79, 19.78], [1.92, 5.43, 19.78], [1.92, 9.5, 21.7], [0.0, 8.15, 21.7], [0.0, 6.79, 23.62], [1.92, 5.43, 23.62], [1.93, 9.58, 25.59], [-0.0, 8.23, 25.5], [7.64, 6.84, 27.35], [1.86, 5.44, 27.19], [1.7, 9.36, 29.25], [7.57, 7.86, 29.46], [0.01, 7.65, 7.08], [1.93, 4.58, 7.08], [3.85, 1.35, 8.29], [5.77, 0.02, 8.29], [5.77, 4.08, 10.19], [3.85, 2.72, 10.19], [3.84, 1.36, 12.1], [5.76, 0.0, 12.11], [5.76, 4.07, 14.02], [3.84, 2.72, 14.02], [3.84, 1.36, 15.94], [5.76, 0.0, 15.94], [5.76, 4.07, 17.86], [3.84, 2.72, 17.86], [3.84, 1.36, 19.78], [5.76, 0.0, 19.78], [5.76, 4.07, 21.7], [3.84, 2.72, 21.7], [3.84, 1.36, 23.62], [5.76, 0.0, 23.62], [5.74, 4.03, 25.52], [3.84, 2.66, 25.59], [3.88, 1.43, 27.65], [5.71, 10.75, 27.71], [5.99, 4.23, 29.33], [3.96, 3.02, 29.47], [3.85, 2.22, 7.08], [5.77, 10.01, 7.08], [3.85, 6.79, 8.29], [5.77, 5.45, 8.29], [5.77, 9.51, 10.19], [3.85, 8.15, 10.19], [3.84, 6.79, 12.1], [5.76, 5.44, 12.11], [5.76, 9.5, 14.02], [3.84, 8.15, 14.02], [3.84, 6.79, 15.94], [5.76, 5.43, 15.94], [5.76, 9.5, 17.86], [3.84, 8.15, 17.86], [3.84, 6.79, 19.78], [5.76, 5.43, 19.78], [5.76, 9.5, 21.7], [3.84, 8.15, 21.7], [3.84, 6.79, 23.62], [5.76, 5.43, 23.62], [5.76, 9.59, 25.6], [3.85, 8.23, 25.47], [3.79, 6.71, 27.2], [5.77, 5.47, 27.35], [5.46, 9.19, 29.62], [3.36, 7.73, 29.2], [3.85, 7.65, 7.08], [5.77, 4.58, 7.08], [7.37, 10.78, 53.36], [4.77, 9.9, 53.21], [2.26, 8.96, 53.44], [3.51, 10.79, 51.2], [0.95, 9.89, 51.18], [0.98, 1.72, 51.19], [7.36, 10.79, 49.01], [4.81, 9.88, 49.02], [2.24, 8.98, 49.01], [3.52, 10.79, 46.84], [0.96, 9.88, 46.84], [0.97, 1.73, 46.84], [4.8, 7.17, 44.67], [4.8, 9.88, 44.67], [2.25, 8.97, 44.67], [3.52, 10.79, 42.49], [0.96, 9.88, 42.5], [0.97, 1.73, 42.49], [7.36, 10.79, 40.32], [4.8, 9.88, 40.32], [2.25, 8.97, 40.32], [3.52, 10.79, 38.15], [0.96, 9.88, 38.15], [0.97, 1.73, 38.14], [7.36, 10.78, 35.99], [4.82, 9.87, 36.0], [2.23, 8.95, 35.96], [3.53, 10.84, 33.9], [0.95, 9.87, 33.77], [0.92, 1.68, 33.83], [7.39, 10.76, 31.4], [4.88, 9.93, 31.71], [2.38, 9.11, 31.78], [2.25, 3.54, 53.36], [7.33, 2.66, 53.21], [4.82, 1.72, 53.44], [6.07, 3.55, 51.2], [3.51, 2.65, 51.18], [3.54, 5.34, 51.19], [2.23, 3.55, 49.01], [7.37, 2.64, 49.02], [4.8, 1.73, 49.01], [6.08, 3.55, 46.84], [3.52, 2.64, 46.84], [3.53, 5.35, 46.84], [7.36, 10.79, 44.67], [7.36, 2.64, 44.67], [4.81, 1.73, 44.67], [6.08, 3.55, 42.49], [3.52, 2.64, 42.5], [3.53, 5.35, 42.49], [2.24, 3.55, 40.32], [7.36, 2.64, 40.32], [4.81, 1.73, 40.32], [6.08, 3.55, 38.15], [3.52, 2.64, 38.15], [3.53, 5.35, 38.14], [2.23, 3.55, 35.98], [7.37, 2.63, 36.0], [4.81, 1.74, 36.02], [6.07, 3.53, 33.87], [3.53, 2.62, 33.85], [3.56, 5.34, 33.84], [2.16, 3.55, 31.77], [7.34, 2.51, 31.74], [4.83, 1.69, 31.72], [4.81, 7.16, 53.36], [2.21, 6.28, 53.21], [7.38, 5.34, 53.44], [0.95, 7.17, 51.2], [6.07, 6.27, 51.18], [6.1, 8.97, 51.19], [4.79, 7.17, 49.01], [2.25, 6.26, 49.02], [7.36, 5.36, 49.01], [0.96, 7.17, 46.84], [6.08, 6.26, 46.84], [6.09, 8.97, 46.84], [2.24, 3.55, 44.67], [2.24, 6.26, 44.67], [7.37, 5.35, 44.67], [0.96, 7.17, 42.49], [6.08, 6.26, 42.5], [6.09, 8.97, 42.49], [4.8, 7.17, 40.32], [2.24, 6.26, 40.32], [7.37, 5.35, 40.32], [0.96, 7.17, 38.15], [6.08, 6.26, 38.15], [6.09, 8.97, 38.14], [4.81, 7.18, 35.96], [2.23, 6.28, 35.96], [7.38, 5.38, 35.95], [1.0, 7.13, 33.66], [6.12, 6.28, 33.76], [6.12, 9.0, 33.78], [4.77, 7.2, 31.59], [1.71, 6.5, 30.63], [7.23, 5.26, 31.6]], "largest_force_eV_per_A": 0.042}, "notes_on_the_results": {"warnings": ["Alone, the slab of Si has states deep in its gap, as a face that isn't fully reconstructed does. Its bare levels, the dipole and the work may therefore be far from a real surface's, and so may the line-up where the crystals hardly bond.", "The joined cell has next to no gap in r²SCAN, so the offsets depend on how the states there are filled."]}, "run_times": ["structure search with the learned potential PET-MAD and D3 (203 atoms): 407 s on 16 vCPUs (AMD EPYC).", "r²SCAN+rVV10 potentials and edges of a bulk crystal in our DFT code (2 atoms): 5 s on 16 vCPUs (Intel Xeon).", "HSE06 band edges of a bulk crystal in our DFT code (2 atoms): 6 s on 16 vCPUs (Intel Xeon).", "r²SCAN+rVV10 potentials and edges of a bulk crystal in our DFT code (3 atoms): 5 s on 16 vCPUs (AMD EPYC).", "HSE06 band edges of a bulk crystal in our DFT code (3 atoms): 75 s on 16 vCPUs (AMD EPYC).", "r²SCAN+rVV10 relaxation of a slab in our DFT code, 2 runs (99 to 203 atoms): 672 to 4,168 s each on 16 vCPUs (AMD EPYC).", "r²SCAN+rVV10 single point of a slab in our DFT code, 2 runs (99 to 203 atoms): 1,668 to 6,122 s each on 16 vCPUs (Intel Xeon).", "r²SCAN+rVV10 relaxation of a slab in our DFT code (104 atoms): 55 s on 16 vCPUs (AMD EPYC).", "r²SCAN+rVV10 single point of a slab in our DFT code (104 atoms): 31 s on 16 vCPUs (AMD EPYC)."]}